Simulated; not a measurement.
{"material": "I4₁/amd Sn(110) on Pnma SnS(100)", "family": "metals on semiconductors and insulators", "design": {"substrate": "SnS", "film": "Sn", "fit": 1}, "method": "One abrupt interface between two stoichiometric slabs in vacuum, at 0 K, with the film strained to the substrate. Indices are on the axes of each space group's standard setting. Each crystal was relaxed beforehand in r²SCAN+rVV10 in VASP. The learned potential PET-MAD ranked its faces and endings, and with D3 chose the arrangement, and but for magnetic metals and some other magnets set the film's thinning and inner displacements and each slab's far face, which DFT holds as they are. r²SCAN+rVV10 in our DFT code (PAW, 480 eV, dipole correction) relaxed up to 6 Å on each side of the interface, and the same atoms of each slab alone, for up to three pairs of endings. The values are those of the pair with the highest work of separation less the cost of its two cuts, which is the potential's less what the bare slabs gain in DFT. Band edges are those of the unstrained bulk crystals in HSE06, plus any spin–orbit shift from r²SCAN in VASP, lined up by the atoms' potentials in each slab's middle, and followed to the interface along any field there.", "check_against_measurements": {"summary": "The barriers were compared with published measurements on 249 pairs, whatever face was measured and with a pair's two barriers related by its measured gap, and were 0.45 eV off for electrons and 0.53 for holes (root mean square), with the largest misses on wide gaps. Their differences between two substrates under one metal beat predicting none, though for electrons only narrowly without the gaps of over 5 eV, but those between two metals on one substrate didn't: they were 0.44 eV off against 0.38, though 70% of those measured at 0.2 eV or more had the right sign. The works were compared with those of 62 pairs, mostly from liquid drops on ceramics or glass and then raised by 28% (the median by which the solid metals' calculated surface energies exceed their liquids' measured surface tensions), and were 0.76 J/m² too high on average, most of all on nitrides, SiC and diamond, and their differences were worse than predicting none (1.04 against 0.54 J/m²). The dipole is unchecked. Where two metals' barriers were calculated to differ by 0.65 eV or more, the measured difference was typically a third of that, so a ranking of metals is the calculation's, and may not hold in real contacts. The 25 electron barriers that were calculated at 0.6 eV or less, with 1.5 eV or more for holes, were 0.5 eV too low on average. About a fifth of the library was added after this comparison: most of its magnets, ordered alloys and semimetals, every crystal of over 24 atoms, and those with Pr, Nd or a noble gas. Eleven electron barriers with those metals, seven of them Cr's, were then 0.77 eV off, or 0.43 without Cr on BN, which was 2.2 eV too low. Three more were stopped unfinished.", "properties": {"electron barrier": {"bar": "missed, with an error in a change of substrate of 0.63 eV, against a bar of 0.40 and 1.31 for predicting no change", "least_change_taken_as_resolved": "0.65 eV"}, "hole barrier": {"bar": "missed, with an error in a change of substrate of 0.80 eV, against a bar of 0.40 and 1.71 for predicting no change", "least_change_taken_as_resolved": "0.8 eV"}}, "failed": {"a barrier's change between two metals on one substrate": "an error of 0.44 eV, against a bar of 0.40 and 0.38 for predicting no change", "work of separation": "an error in a change of 1.04 J/m², against a bar of 0.45 and 0.54 for predicting no change"}}, "known_limit": "Against measurements of liquid metals on crystals with a gap, this method's works of separation did worse than predicting no change. They are those of ideal, clean faces, and can be many times the measured ones, above all on diamond, SiC and nitrides.", "warnings": ["Nothing tests how far the two crystals would react in time, or whether this interface could be grown. Other faces, endings or oxygen contents can give very different values."], "substrate": {"formula": "SnS", "space_group": "Pnma", "lattice_lengths_A": [11.164, 3.962, 4.426], "face": "(100)", "cells_in_the_ending": 1, "outer_planes_before_relaxing": "Sn, S at 0.3 Å, S at 2.6 Å, Sn at 2.9 Å", "on_the_relaxed_bare_face": "each element's outermost atom lies at a depth of 0.0 Å for Sn and 0.4 Å for S", "hse06_gap_eV": 1.23, "r2scan_rvv10_gap_without_spin_orbit_coupling_eV": 1.05, "spin_orbit_coupling_included": true, "bare_ionisation_energy_eV": 4.74, "bare_electron_affinity_eV": 3.51}, "film": {"formula": "Sn", "space_group": "I4_1/amd", "lattice_lengths_A": [5.836, 5.836, 3.185], "face": "(110)", "cells_in_the_ending": 1, "outer_planes_before_relaxing": "Sn, Sn at 2.1 Å", "note": "The lattice lengths are the unstrained crystal's, and the bare levels the strained film's.", "bare_work_function_eV": 4.56}, "fit": "4 cells of Sn(110) on 3 of SnS(100), with [1-1-1] along [001], in 52.6 Å² and 72 atoms; the film is strained by +0.7% and −0.7% in the plane and +0.1% along its normal", "values": {"electron_barrier_eV": 0.69, "hole_barrier_eV": 0.54, "work_of_separation_J_per_m2": 0.44, "shortest_distance_across_A": 3.19, "interface_dipole_eV": 0.37}, "standard_errors": {}, "definitions": {"electron_barrier_eV": "The substrate's conduction edge less the Fermi level.", "hole_barrier_eV": "The Fermi level less the substrate's valence edge.", "work_of_separation_J_per_m2": "The energy to part the interface into two relaxed slabs, with the film still strained.", "shortest_distance_across_A": "The shortest distance between an atom of the substrate and one of the film.", "interface_dipole_eV": "How far joining raises the film's levels against the substrate's, from where a common vacuum level puts them."}, "search": ["the learned potential PET-MAD, with D3's dispersion, relaxed 32 placings, and has a work of separation of 0.43 J/m² for this one", "SnS ends, before relaxing and in one cell of its face, in Sn, S at 0.3 Å, S at 2.6 Å, Sn at 2.9 Å", "Sn ends, before relaxing and in one cell of its face, in Sn, Sn at 2.1 Å"], "other_endings": [], "bonding": "shortest distance across 3.19 Å (Sn–Sn, the film's atom first); contacts within 1.17 times their covalent radii and 0.7 Å of both atoms' shortest: Sn–Sn 1.9 per nm² at 3.19 Å", "structure": {"cell_A": [[0.0, 4.426, 0.0], [-11.887, 0.0, 0.0], [0.0, 0.0, 46.08]], "symbols": "Sn S S Sn Sn S S Sn Sn S S Sn Sn S S Sn Sn S S Sn Sn S S Sn Sn S S Sn Sn S S Sn Sn S S Sn Sn S S Sn Sn S S Sn Sn S S Sn Sn Sn Sn Sn Sn Sn Sn Sn Sn Sn Sn Sn Sn Sn Sn Sn Sn Sn Sn Sn Sn Sn Sn Sn", "substrate_atoms": 48, "positions_from_the_learned_potential_A": [[-4.96, 3.97, 6.55], [-6.94, 2.23, 6.91], [-4.96, 0.01, 9.11], [-6.94, 1.74, 9.46], [-4.95, 2.77, 12.16], [-6.93, 0.07, 12.5], [-4.95, 2.28, 14.75], [-6.93, 0.56, 15.09], [-4.95, 3.87, 17.74], [-6.93, 2.14, 18.08], [-4.95, 4.36, 20.33], [-6.93, 1.66, 20.67], [-4.94, 2.73, 23.34], [-6.94, 0.03, 23.63], [-4.96, 2.27, 25.93], [-6.93, 0.49, 26.23], [-1.0, 3.97, 6.55], [-2.98, 2.23, 6.91], [-1.0, 0.01, 9.11], [-2.98, 1.74, 9.46], [-0.99, 2.77, 12.16], [-2.97, 0.07, 12.5], [-0.99, 2.28, 14.75], [-2.97, 0.56, 15.09], [-0.99, 3.87, 17.74], [-2.97, 2.14, 18.08], [-0.99, 4.36, 20.33], [-2.97, 1.66, 20.67], [-1.0, 2.73, 23.37], [-2.97, 0.04, 23.71], [-0.99, 2.27, 25.98], [-2.98, 0.49, 26.33], [-8.92, 3.97, 6.55], [-10.9, 2.23, 6.91], [-8.92, 0.01, 9.11], [-10.91, 1.74, 9.46], [-8.91, 2.77, 12.16], [-10.9, 0.07, 12.5], [-8.91, 2.28, 14.75], [-10.9, 0.56, 15.09], [-8.91, 3.87, 17.74], [-10.9, 2.14, 18.08], [-8.91, 4.36, 20.33], [-10.9, 1.66, 20.67], [-8.91, 2.72, 23.36], [-10.9, 0.03, 23.7], [-8.89, 2.27, 25.96], [-10.88, 0.53, 26.27], [-10.57, 1.76, 39.53], [-10.58, 3.97, 37.55], [-9.09, 2.32, 35.43], [-11.62, 3.45, 33.36], [-10.6, 1.57, 31.22], [-9.94, 3.88, 29.25], [-1.66, 0.65, 39.53], [-1.67, 2.87, 37.55], [-0.17, 1.21, 35.43], [-2.7, 2.34, 33.39], [-1.69, 0.5, 31.26], [-1.02, 2.8, 29.32], [-4.63, 3.97, 39.53], [-4.64, 1.76, 37.55], [-3.14, 0.1, 35.43], [-5.69, 1.24, 33.36], [-4.62, 3.77, 31.28], [-3.97, 1.64, 29.32], [-7.6, 2.86, 39.53], [-7.61, 0.65, 37.55], [-6.12, 3.42, 35.43], [-8.66, 0.13, 33.38], [-7.64, 2.66, 31.29], [-6.93, 0.5, 29.4]], "relaxed_positions_A": [[-4.96, 3.97, 6.55], [-6.94, 2.23, 6.91], [-4.96, 0.01, 9.11], [-6.94, 1.74, 9.46], [-4.95, 2.77, 12.16], [-6.93, 0.07, 12.5], [-4.95, 2.28, 14.75], [-6.93, 0.56, 15.09], [-4.95, 3.87, 17.74], [-6.93, 2.14, 18.08], [-4.95, 4.36, 20.33], [-6.93, 1.66, 20.67], [-4.94, 2.75, 23.34], [-6.94, 0.04, 23.63], [-4.97, 2.28, 25.93], [-6.93, 0.52, 26.22], [-1.0, 3.97, 6.55], [-2.98, 2.23, 6.91], [-1.0, 0.01, 9.11], [-2.98, 1.74, 9.46], [-0.99, 2.77, 12.16], [-2.97, 0.07, 12.5], [-0.99, 2.28, 14.75], [-2.97, 0.56, 15.09], [-0.99, 3.87, 17.74], [-2.97, 2.14, 18.08], [-0.99, 4.36, 20.33], [-2.97, 1.66, 20.67], [-1.01, 2.76, 23.35], [-2.98, 0.05, 23.72], [-1.0, 2.28, 25.94], [-2.98, 0.53, 26.34], [-8.92, 3.97, 6.55], [-10.9, 2.23, 6.91], [-8.92, 0.01, 9.11], [-10.91, 1.74, 9.46], [-8.91, 2.77, 12.16], [-10.9, 0.07, 12.5], [-8.91, 2.28, 14.75], [-10.9, 0.56, 15.09], [-8.91, 3.87, 17.74], [-10.9, 2.14, 18.08], [-8.91, 4.36, 20.33], [-10.9, 1.66, 20.67], [-8.92, 2.74, 23.35], [-10.9, 0.04, 23.71], [-8.9, 2.28, 25.96], [-10.9, 0.55, 26.28], [-10.38, 1.76, 39.56], [-10.39, 3.98, 37.57], [-8.9, 2.32, 35.45], [-11.71, 3.44, 33.35], [-10.54, 1.59, 31.21], [-9.9, 3.86, 29.26], [-1.46, 0.65, 39.56], [-1.47, 2.87, 37.57], [0.02, 1.21, 35.45], [-2.78, 2.34, 33.37], [-1.62, 0.55, 31.24], [-1.01, 2.81, 29.3], [-4.44, 3.97, 39.56], [-4.45, 1.76, 37.57], [-2.95, 0.11, 35.45], [-5.78, 1.23, 33.36], [-4.55, 3.81, 31.28], [-3.96, 1.67, 29.32], [-7.41, 2.87, 39.56], [-7.42, 0.66, 37.57], [-5.92, 3.43, 35.45], [-8.77, 0.14, 33.37], [-7.59, 2.73, 31.3], [-6.92, 0.55, 29.41]], "largest_force_eV_per_A": 0.017}, "run_times": ["structure search with the learned potential PET-MAD and D3 (72 atoms): 124 s on 16 vCPUs (AMD EPYC).", "r²SCAN+rVV10 potentials and edges of a bulk crystal in our DFT code (8 atoms): 8 s on 16 vCPUs (Intel Xeon).", "HSE06 band edges of a bulk crystal in our DFT code (8 atoms): 20 s on 16 vCPUs (Intel Xeon).", "r²SCAN+rVV10 relaxation of a slab in our DFT code, 3 runs (24 to 72 atoms): 54 to 229 s each on 16 vCPUs (Intel Xeon).", "r²SCAN+rVV10 single point of a slab in our DFT code, 3 runs (24 to 72 atoms): 100 to 214 s each on 16 vCPUs (Intel Xeon)."]}